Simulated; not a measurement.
{"formula": "V2WTe6", "space_group": "C2/m", "property": "altermagnetism and spin splitting", "method": {"name": "r²SCAN+rVV10", "program": "dft", "known_error": "Its classing of a given order agreed with a second analysis for all 137 antiferromagnets in our tests, so it is as sure as the calculated order and structure."}, "notes": ["These values belong to the calculated collinear order, which may well not be the real one, and another order would have others.", "The values leave out spin–orbit coupling.", "The remaining notes are on the crystal's structure and ground state.", "r²SCAN+rVV10 can give a metal moments that are too large, or that the real one lacks, and can choose the wrong order."], "caution": "The crystal's structure or ground state is in some doubt; see the notes after the results.", "values": {"is_altermagnet": false, "largest_spin_moment_within_a_sphere_μB": 1.44}, "structure": {"cell": {"a": 17.418, "b": 3.586, "c": 8.135, "beta": 112.78}, "sites": [["V", "4i", 0.3459, 0, 0.6939], ["W", "2a", 0, 0, 0], ["Te", "4i", 0.1681, 0, 0.0767], ["Te", "4i", 0.1719, 0, 0.5712], ["Te", "4i", 0.4956, 0, 0.2522]], "relaxed_in": "r²SCAN+rVV10", "starting_structure": "a guess, made by putting other elements into a known structure and scaling its cell"}, "ground_state": {"method": "r²SCAN+rVV10", "program": "dft", "energy_above_hull_meV_per_atom": 131, "magnetic_order": "antiferromagnetic"}, "notes_on_the_results": {"notes": ["In the calculated order, spins are parallel out to 3.59 Å, and opposed in all of the V–V pairs at 4.02 Å and in all at 5.74 Å. The real crystal's pattern can be another.", "It isn't an altermagnet, since an inversion takes one spin's atoms to the other's, which makes the two spins' bands the same at every k-point. None of the orders that were searched is one.", "The remaining notes are on the crystal's structure and ground state.", "The ground state's bands, in r²SCAN+rVV10, touch or overlap only slightly, and that functional can close a real gap."]}}